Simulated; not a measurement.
{"formula": "Y2Pt8Sb", "space_group": "Amm2", "property": "plasma frequency and Fermi velocity", "method": {"name": "r²SCAN", "program": "The DFT code and BoltzTraP2 26.3.1", "known_error": "In our tests on 28 metals, its plasma frequencies missed the measured ones by 13% in the median and were mostly too high, most of all in the magnets Fe and FeSn, at 1.7 and 2.6 times the measured."}, "notes": ["BoltzTraP2 interpolated the bands from 1156 irreducible k-points. The sums over the Fermi surface are at 300 K, without spin–orbit coupling. The plasma frequency is Drude's, unscreened. All electrons are taken to have one mean free path λ, which isn't calculated. Correlations that make electrons heavier are left out."], "structure": {"cell": {"a": 4.259, "b": 17.435, "c": 5.702}, "sites": [["Y", "4d", 0, 0.1318, 0], ["Pt", "2a", 0, 0, 0.3841], ["Pt", "2b", 0.5, 0, 0.0855], ["Pt", "4d", 0, 0.2034, 0.4686], ["Pt", "4e", 0.5, 0.1169, 0.4008], ["Pt", "4e", 0.5, 0.2405, 0.7205], ["Sb", "2b", 0.5, 0, 0.6617]], "relaxed_in": "r²SCAN", "starting_structure": "a guess, made by putting other elements into a structure that a learned potential had relaxed, and scaling its cell"}, "values": {"plasma_frequency_eV": 3.03, "rms_fermi_velocity_1e5_m_per_s": 3.97, "resistivity_times_mean_free_path_1e-16_ohm_m2": 23.3, "lowest_plasma_frequency_eV": 2.39, "highest_plasma_frequency_eV": 3.47, "resistivity_times_mean_free_path_along_best_axis_1e-16_ohm_m2": 17.8, "resistivity_times_mean_free_path_along_worst_axis_1e-16_ohm_m2": 35.1}, "ground_state": {"method": "r²SCAN", "program": "dft", "energy_above_hull_meV_per_atom": 88, "magnetic_order": "none"}, "notes_on_the_results": {"notes": ["The plasma frequency is 3.47 eV along a, 3.13 along c and 2.39 along b, with a root mean square of 3.03. On their own k-mesh, these sums have 0.43 states per eV and atom at the Fermi level.", "The resistivity times λ is 17.8 × 10⁻¹⁶ Ω m² along a, 22.7 along c and 35.1 along b, with a harmonic mean of 23.3."]}, "run_times": {"this_property": ["r²SCAN single point with band energies, 8 runs (11 atoms, 240 k-points): from 16 s (bands at 68 k-points) to 90 s (bands at 320 k-points) on 16 vCPUs, summing to 6.6 min.", "BoltzTraP2, band interpolation and Boltzmann transport, 4 runs (11 atoms): from 3 s (5 bands, 68 irreducible k-points) to 9 s (7 bands, 1,156 irreducible k-points) on 4 vCPUs (AMD EPYC), summing to 20 s.", "Together these used 1.8 vCPU-hours."]}}